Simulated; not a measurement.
{"series": "Wet etching of Si(NH₂)₂F–NHSiH₃ by OH⁻", "what_changes": "the number of explicit waters", "about": "These values are gathered from the members' own records, and the series may have further members that aren't given here. A pair of members is compared in the methods that have both. The methods disagree on it if two put it in opposite orders, each by more than any stated margin, and it's otherwise too close to tell if one is within that margin. Signs are counted likewise. A percentage is null where the mean size is within the margin. Agreement between methods doesn't show that they're right.", "quantities": [{"quantity": "the free-energy barrier at 25 °C, in kJ/mol, as the largest rise from the separate reactants, their complex or an intermediate", "methods_and_checks": ["Each cluster is a free molecule, whose name gives the bond that breaks after a dash, or as atoms 1 and 2 of its SMILES, and one step's rate isn't a film's etch rate. The functionals' values are def2-TZVPD single points by PySCF 2.15.1, in SMD water unless another continuum is named, on B3LYP-D4's structures, which a learned potential proposed, and with B3LYP-D4's vibrations. Any CCSD(T) is Psi4 1.11's DLPNO, with MP2's correction to the basis limit and ωB97M-V's solvation. The separate reactants are the cluster alone, and the etchant with its waters, each at 1 mol/L but for water, which is pure. Every method's barrier is along the path whose top is the lowest found by ωB97M-V, though it may start from a minimum beside that path, and every method's highest free energy is on that same path, which needn't be the lowest by the other methods. These calculations missed their check against measurements. ωB97M-V's barriers are 13 kJ/mol (17%) off on average for molecules in water, and order 49 of 53 clearly different pairs rightly, but its differences are about as far off as the measured ones are large. Against films' etch rates it's 27 kJ/mol (30%) off for Si, Ge and their compounds, and 44 (54%) too low for metals' oxides. It orders only 24 of 35 clear pairs of films rightly, and wrongly makes nitride faster than silica in dilute HF, and Ge slower than Si in H₂O₂.", {"for": ["no further water molecules", "1 further water molecule"], "about": "The continuum alone hydrates a small ion too weakly, so with few waters the separate reactants lie too high, by tens of kJ/mol where there are none, and the levels above them are too low. The barrier can still be much higher, with so little water to carry a proton or hydrate the group that leaves."}, "Water's own path also runs in such a bath, so a barrier above water's doesn't mean that this etchant slows the step."], "members": [{"member": "no further water molecules", "note": "Associative.", "ωB97M-V": 73.5, "PBE0-D3(BJ)": 65.5, "r²SCAN-D4": 65.1, "LC-ωPBE-D3(BJ)": 77.8, "CCSD(T)": 72.9, "ωB97M-V in C-PCM": 72.1}, {"member": "1 further water molecule", "note": "Associative.", "ωB97M-V": 42.2, "PBE0-D3(BJ)": 42.8, "r²SCAN-D4": 37.6, "LC-ωPBE-D3(BJ)": 45.1, "CCSD(T)": 43.4, "ωB97M-V in C-PCM": 50.4}, {"member": "2 further water molecules", "note": "Associative.", "ωB97M-V": 49.4, "PBE0-D3(BJ)": 53.8, "r²SCAN-D4": 46.5, "LC-ωPBE-D3(BJ)": 57.3, "CCSD(T)": 53.4, "ωB97M-V in C-PCM": 45.4}, {"member": "3 further water molecules", "note": "Associative.", "ωB97M-V": 51.5, "PBE0-D3(BJ)": 53.9, "r²SCAN-D4": 47.8, "LC-ωPBE-D3(BJ)": 57.3, "CCSD(T)": 57.1, "ωB97M-V in C-PCM": 50.8}, {"member": "4 further water molecules", "note": "Associative.", "ωB97M-V": 58.9, "PBE0-D3(BJ)": 56.0, "r²SCAN-D4": 52.5, "LC-ωPBE-D3(BJ)": 64.1, "ωB97M-V in C-PCM": 59.5}, {"member": "6 further water molecules", "note": "Associative.", "ωB97M-V": 51.9, "PBE0-D3(BJ)": 52.5, "r²SCAN-D4": 44.7, "LC-ωPBE-D3(BJ)": 61.0, "ωB97M-V in C-PCM": 47.9}], "agreement": {"margin": 4.0, "all methods": {"on_each_member's_sign": {"agree": 6, "disagree": 0}, "on_each_pair's_order": {"agree": 6, "disagree": 1, "too_close_to_tell": 8}}, "PBE0-D3(BJ) against ωB97M-V": {"on_each_member's_sign": {"agree": 6, "disagree": 0}, "on_each_pair's_order": {"agree": 9, "disagree": 0, "too_close_to_tell": 6}, "mean_difference": -0.483, "mean_absolute_difference_as_percent_of_the_mean_size": 5.8, "mean_absolute_difference_in_changes_between_members_as_percent_of_their_mean_size": 42.0}, "r²SCAN-D4 against ωB97M-V": {"on_each_member's_sign": {"agree": 6, "disagree": 0}, "on_each_pair's_order": {"agree": 12, "disagree": 0, "too_close_to_tell": 3}, "mean_difference": -5.53, "mean_absolute_difference_as_percent_of_the_mean_size": 10.1, "mean_absolute_difference_in_changes_between_members_as_percent_of_their_mean_size": 21.5}, "LC-ωPBE-D3(BJ) against ωB97M-V": {"on_each_member's_sign": {"agree": 6, "disagree": 0}, "on_each_pair's_order": {"agree": 11, "disagree": 0, "too_close_to_tell": 4}, "mean_difference": 5.87, "mean_absolute_difference_as_percent_of_the_mean_size": 10.8, "mean_absolute_difference_in_changes_between_members_as_percent_of_their_mean_size": 22.9}, "ωB97M-V in C-PCM against ωB97M-V": {"on_each_member's_sign": {"agree": 6, "disagree": 0}, "on_each_pair's_order": {"agree": 9, "disagree": 1, "too_close_to_tell": 5}, "mean_difference": -0.217, "mean_absolute_difference_as_percent_of_the_mean_size": 5.8, "mean_absolute_difference_in_changes_between_members_as_percent_of_their_mean_size": 40.7}, "CCSD(T) against ωB97M-V": {"on_each_member's_sign": {"agree": 4, "disagree": 0}, "on_each_pair's_order": {"agree": 5, "disagree": 0, "too_close_to_tell": 1}, "mean_difference": 2.55, "mean_absolute_difference_as_percent_of_the_mean_size": 5.3, "mean_absolute_difference_in_changes_between_members_as_percent_of_their_mean_size": 22.3}}}, {"quantity": "the path's highest free energy above the separate reactants at 25 °C, in kJ/mol", "methods_and_checks": ["Each cluster is a free molecule, whose name gives the bond that breaks after a dash, or as atoms 1 and 2 of its SMILES, and one step's rate isn't a film's etch rate. The functionals' values are def2-TZVPD single points by PySCF 2.15.1, in SMD water unless another continuum is named, on B3LYP-D4's structures, which a learned potential proposed, and with B3LYP-D4's vibrations. Any CCSD(T) is Psi4 1.11's DLPNO, with MP2's correction to the basis limit and ωB97M-V's solvation. The separate reactants are the cluster alone, and the etchant with its waters, each at 1 mol/L but for water, which is pure. Every method's barrier is along the path whose top is the lowest found by ωB97M-V, though it may start from a minimum beside that path, and every method's highest free energy is on that same path, which needn't be the lowest by the other methods. These calculations missed their check against measurements. ωB97M-V's barriers are 13 kJ/mol (17%) off on average for molecules in water, and order 49 of 53 clearly different pairs rightly, but its differences are about as far off as the measured ones are large. Against films' etch rates it's 27 kJ/mol (30%) off for Si, Ge and their compounds, and 44 (54%) too low for metals' oxides. It orders only 24 of 35 clear pairs of films rightly, and wrongly makes nitride faster than silica in dilute HF, and Ge slower than Si in H₂O₂.", {"for": ["no further water molecules", "1 further water molecule"], "about": "The continuum alone hydrates a small ion too weakly, so with few waters the separate reactants lie too high, by tens of kJ/mol where there are none, and the levels above them are too low. The barrier can still be much higher, with so little water to carry a proton or hydrate the group that leaves."}, "Water's own path also runs in such a bath, so a barrier above water's doesn't mean that this etchant slows the step."], "members": [{"member": "no further water molecules", "ωB97M-V": 31.6, "PBE0-D3(BJ)": 36.3, "r²SCAN-D4": 30.0, "LC-ωPBE-D3(BJ)": 39.3, "CCSD(T)": 35.0, "ωB97M-V in C-PCM": 19.7}, {"member": "1 further water molecule", "ωB97M-V": 38.7, "PBE0-D3(BJ)": 42.8, "r²SCAN-D4": 36.5, "LC-ωPBE-D3(BJ)": 45.1, "CCSD(T)": 43.0, "ωB97M-V in C-PCM": 29.6}, {"member": "2 further water molecules", "ωB97M-V": 49.4, "PBE0-D3(BJ)": 53.8, "r²SCAN-D4": 46.5, "LC-ωPBE-D3(BJ)": 57.3, "CCSD(T)": 53.4, "ωB97M-V in C-PCM": 45.4}, {"member": "3 further water molecules", "ωB97M-V": 51.5, "PBE0-D3(BJ)": 53.9, "r²SCAN-D4": 47.8, "LC-ωPBE-D3(BJ)": 57.3, "CCSD(T)": 57.1, "ωB97M-V in C-PCM": 50.8}, {"member": "4 further water molecules", "ωB97M-V": 58.9, "PBE0-D3(BJ)": 56.0, "r²SCAN-D4": 52.5, "LC-ωPBE-D3(BJ)": 64.1, "ωB97M-V in C-PCM": 59.5}, {"member": "6 further water molecules", "ωB97M-V": 51.9, "PBE0-D3(BJ)": 52.5, "r²SCAN-D4": 44.7, "LC-ωPBE-D3(BJ)": 61.0, "ωB97M-V in C-PCM": 47.9}], "agreement": {"margin": 4.0, "all methods": {"on_each_member's_sign": {"agree": 6, "disagree": 0}, "on_each_pair's_order": {"agree": 9, "disagree": 0, "too_close_to_tell": 6}}, "PBE0-D3(BJ) against ωB97M-V": {"on_each_member's_sign": {"agree": 6, "disagree": 0}, "on_each_pair's_order": {"agree": 9, "disagree": 0, "too_close_to_tell": 6}, "mean_difference": 2.22, "mean_absolute_difference_as_percent_of_the_mean_size": 6.8, "mean_absolute_difference_in_changes_between_members_as_percent_of_their_mean_size": 28.7}, "r²SCAN-D4 against ωB97M-V": {"on_each_member's_sign": {"agree": 6, "disagree": 0}, "on_each_pair's_order": {"agree": 12, "disagree": 0, "too_close_to_tell": 3}, "mean_difference": -4.0, "mean_absolute_difference_as_percent_of_the_mean_size": 8.5, "mean_absolute_difference_in_changes_between_members_as_percent_of_their_mean_size": 23.2}, "LC-ωPBE-D3(BJ) against ωB97M-V": {"on_each_member's_sign": {"agree": 6, "disagree": 0}, "on_each_pair's_order": {"agree": 11, "disagree": 0, "too_close_to_tell": 4}, "mean_difference": 7.02, "mean_absolute_difference_as_percent_of_the_mean_size": 14.9, "mean_absolute_difference_in_changes_between_members_as_percent_of_their_mean_size": 15.2}, "ωB97M-V in C-PCM against ωB97M-V": {"on_each_member's_sign": {"agree": 6, "disagree": 0}, "on_each_pair's_order": {"agree": 12, "disagree": 0, "too_close_to_tell": 3}, "mean_difference": -4.85, "mean_absolute_difference_as_percent_of_the_mean_size": 10.7, "mean_absolute_difference_in_changes_between_members_as_percent_of_their_mean_size": 49.2}, "CCSD(T) against ωB97M-V": {"on_each_member's_sign": {"agree": 4, "disagree": 0}, "on_each_pair's_order": {"agree": 5, "disagree": 0, "too_close_to_tell": 1}, "mean_difference": 4.32, "mean_absolute_difference_as_percent_of_the_mean_size": 10.1, "mean_absolute_difference_in_changes_between_members_as_percent_of_their_mean_size": 9.8}}}]}